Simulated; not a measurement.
{"series": "Adsorption of the radicals CH3, NH2, OH and F on Si(100)-(2×1), with one Cl on each dimer atom", "what_changes": "the element", "about": "These values are gathered from the members' own records, and the series may have further members that aren't given here. A pair of members is compared in the methods that have both. The methods disagree on it if two put it in opposite orders, each by more than any stated margin, and it's otherwise too close to tell if one is within that margin. Signs are counted likewise. A percentage is null where the mean size is within the margin. Agreement between methods doesn't show that they're right.", "quantities": [{"quantity": "adsorption energy, in eV", "methods_and_checks": ["Plane-wave PAW DFT, with one adsorbate in a periodic slab's cell. A learned potential proposed the poses, r²SCAN+rVV10 relaxed the best, and the other functionals took its lowest structure, which they relaxed again on metals and left as it was elsewhere, so another form may be lower in them. Each value is for the lowest structure found in which the adsorbate stays whole, counted from the clean slab and the free adsorbate, and is negative for binding. A member that reacted in every start, or in effect in its lowest structure, is missing. Reactions weren't searched for and no barrier was calculated, so a member with no remark on a lower product may be only metastable too. Members can also differ in their cell, as each one's coverage shows, and unlike surfaces in their slab's thickness and in how fully they're ended."], "members": [{"member": "CH3", "note": "0.8 per nm²; C bonded to the surface's Si at 1.88 Å, with 1 Si–Si and 1 Si–Cl bonds of the slab opened; its class is unchecked against measurements", "r²SCAN+rVV10": -0.77, "rev-vdW-DF2": -0.93, "RPBE-D3": -0.72, "HSE06-D3": -0.87, "ωB97M-V": -0.87}, {"member": "NH2", "note": "0.8 per nm²; N bonded to the surface's Si at 1.72 Å, with 1 Si–Si bond of the slab opened, reaching below the outermost atoms; the search also met a lower product of a reaction, at -2.51 eV in r²SCAN+rVV10; that product may have a partly filled band, so its energy may depend more than usual on the coverage; its class is unchecked against measurements; its own record has a doubt", "r²SCAN+rVV10": -1.74, "rev-vdW-DF2": -1.8, "RPBE-D3": -1.54, "HSE06-D3": -1.78, "ωB97M-V": -1.86}, {"member": "OH", "note": "0.8 per nm²; O bonded to the surface's Si at 1.64 Å, hydrogen-bonded, with 1 Si–Si bond of the slab opened, reaching below the outermost atoms; the search also met a lower product of a reaction, at -2.86 eV in r²SCAN+rVV10; that product may have a partly filled band, so its energy may depend more than usual on the coverage; its class is unchecked against measurements; its own record has a doubt", "r²SCAN+rVV10": -2.75, "rev-vdW-DF2": -2.79, "RPBE-D3": -2.47, "HSE06-D3": -2.65, "ωB97M-V": -2.76}, {"member": "F", "note": "0.8 per nm²; F bonded to the surface's Si at 1.61 Å, with 1 Si–Si bond of the slab opened, reaching below the outermost atoms; its class is unchecked against measurements", "r²SCAN+rVV10": -3.79, "rev-vdW-DF2": -3.86, "RPBE-D3": -3.51, "HSE06-D3": -3.57, "ωB97M-V": -3.69}], "agreement": {"margin": 0.05, "all methods": {"on_each_member's_sign": {"agree": 4, "disagree": 0}, "on_each_pair's_order": {"agree": 6, "disagree": 0}}, "rev-vdW-DF2 against r²SCAN+rVV10": {"on_each_member's_sign": {"agree": 4, "disagree": 0}, "on_each_pair's_order": {"agree": 6, "disagree": 0}, "mean_difference": -0.0825, "mean_absolute_difference_as_percent_of_the_mean_size": 3.6, "mean_absolute_difference_in_changes_between_members_as_percent_of_their_mean_size": 3.7}, "RPBE-D3 against r²SCAN+rVV10": {"on_each_member's_sign": {"agree": 4, "disagree": 0}, "on_each_pair's_order": {"agree": 6, "disagree": 0}, "mean_difference": 0.203, "mean_absolute_difference_as_percent_of_the_mean_size": 9.0, "mean_absolute_difference_in_changes_between_members_as_percent_of_their_mean_size": 7.6}, "HSE06-D3 against r²SCAN+rVV10": {"on_each_member's_sign": {"agree": 4, "disagree": 0}, "on_each_pair's_order": {"agree": 6, "disagree": 0}, "mean_difference": 0.045, "mean_absolute_difference_as_percent_of_the_mean_size": 5.1, "mean_absolute_difference_in_changes_between_members_as_percent_of_their_mean_size": 10.9}, "ωB97M-V against r²SCAN+rVV10": {"on_each_member's_sign": {"agree": 4, "disagree": 0}, "on_each_pair's_order": {"agree": 6, "disagree": 0}, "mean_difference": -0.0325, "mean_absolute_difference_as_percent_of_the_mean_size": 3.6, "mean_absolute_difference_in_changes_between_members_as_percent_of_their_mean_size": 7.4}}}]}